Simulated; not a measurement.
{"film": "amorphous In–Ga–Zn oxide (In:Ga:Zn = 3:1:1)", "defect": "an oxygen vacancy", "series": "Oxygen vacancies in amorphous In–Ga–Zn oxide (In:Ga:Zn = 3:1:1), from site to site", "method": "Plane-wave PAW DFT in our DFT code, at the one k-point (¼, ¼, ¼) and at the film's own fixed lattice. r²SCAN found the structures, with the middle of a smooth cutoff at 330 eV in the searches and then at 540 eV. HSE06, DD-PBE0 and HISS are single points at those structures, at 510 eV. DD-PBE0 has 1/ε∞ = 0.26 of exact exchange, by the film's calculated ε∞, and HISS is a double range-separated hybrid. An even number of electrons was relaxed without spin, and then tested for a lower magnetic state in r²SCAN, but in the hybrids only at saddles with a narrow gap. \"HSE06, relaxed\" is no single point, but has each structure converged again in HSE06. At each charge DFT relaxed starting structures about the site, and for a full shell that stayed there a learned potential proposed more. The lowest form at the site was taken, which needn't be the lowest in the cell. Where hops were searched, it then settled, step by step, into any lower minimum that it reaches with its electrons kept, either over less than 0.2 eV or, if that minimum is no hop away, by a way no higher than its lowest hop. Values are for the settled form unless they say otherwise. A vacancy lies at that O site of the perfect film which is left over when all O are matched to those by the least movement, so it can move while trapped electrons stay on some of the same metals. An ionised one often settles at another site, and its main level then includes that move. Annealing, which wasn't done, would let an ionised one find lower sites and the glass close up further about it, and so raise its levels. A hop moves an O or H by over 1.5 Å to another site, or changes what an H is bonded to. It keeps any trapped electrons at every minimum and saddle on its way, and in r²SCAN has a barrier back of at least 0.15 eV. Its barrier is r²SCAN's highest saddle over the start, with no zero-point energy or correction for images. Where it has several, those within 0.1 eV of that one were tested too, and some lower ones, as where its prefactor is large. Its rate adds the waiting time over any of them that lengthens the wait by a quarter or more in some method. An untested one may still be the slowest. A rate is along that one way, and counts no time in any minimum but the start. A hop's end may fall further. A single hop may be undone, so these aren't the activation energies of diffusion. Climbing-image nudged elastic bands (NEBs) ran towards the likeliest neighbouring minima. A saddle was sought at each hump, and any that converged was relaxed down both sides, until saddles, or NEBs with no hump, joined the two ends, or a few rounds had run. The lowest hops found are given, with each sort of end in turn. Rates are from harmonic transition-state theory with quantum modes and no thermal expansion, times Skodje and Truhlar's tunnelling factor for a parabolic barrier. A prefactor is one saddle's rate divided by exp(−barrier/kT), so it includes the zero-point energy, which the barrier leaves out. Every method's rate has r²SCAN's prefactor, in which any other mode within 15 cm⁻¹ of zero counts as 15. The modes are the whole cell's, at the lower cutoff. Structures and charges are r²SCAN's. In, Ga and Zn count as bonded to O within 2.65, 2.35 and 2.5 Å, and to H within 2.45, 2.2 and 2.25. A bond to O is broken or made if it passes that by 0.15 Å on both sides. Coordinates are in Å from the O, the vacant site, the H or the middle of two H.", "film's_making": "The film is modelled by 8 cubic, periodic and stoichiometric cells of 168 atoms, with no surface and no hydrogen of their own. A learned potential cooled each from a melt, at 10 K/ps from 1,900 to 700 K, at no pressure. r²SCAN relaxed the cells to zero pressure, though a cube keeps a shear stress of about 1 GPa, and aged them: it put a vacancy (neutral, and +2) or a proton at each O, or a hydride beside each metal atom, relaxed, undid that and relaxed again, and kept any form that was over 0.04 eV lower with no O–O or metal–metal bond. A wider search can still find lower ones. A sputtered or ALD film isn't made so, and its structure may differ.", "known_errors": "At 34 sites r²SCAN's search was repeated with twice the effort and another seed. Of their 50 lowest barriers, 37 stayed within 0.05 eV. The rest moved by a median of 24%, and three several-fold, mostly as the defect began in another form. At the full cutoff and with opposite finite differences, 12 hops' r²SCAN prefactors moved by 0.08 of a decade (root mean square; 20%), but the harmonic approximation itself wasn't tested. Converged again in cells eight times as large, in r²SCAN at the lower cutoff, 61 barriers moved by 0.10 eV (root mean square; 12% of their mean), and most where the defect rearranges the film widely. Nine more had saddles whose filled level lay over r²SCAN's conduction edge or within 0.3 eV of it, and at least four of those ionised. Even with their electrons kept at the defect, the nine fell by 25% on average (17% in HSE06 at those structures), and two by over 75%. At the same structures, 31 r²SCAN barriers differed in VASP by 0.05 eV (root mean square; 6%). Against the RPA at the same structures, 36 barriers of defects with H were on average 12% lower in r²SCAN, and 7 to 8% in HSE06 and DD-PBE0, while HISS's scattered by 12%. For 24 of bare vacancies, the root mean square difference was 5% in HSE06 and DD-PBE0, 10% in r²SCAN and 14% in HISS. ", "lab_check": "We found no measured barrier or rate that is known to be this defect's, so these values are unchecked. Models of films' anneals and transistors' drift that were built on like calculations have missed their tests against measurements.", "cell": {"atoms": "In42 Ga14 Zn14 O98", "side_Å": 13.01, "film's_density_g/cm³": 6.27}, "site": "cell 4, site 160 (In3Ga), an O that was chosen at random, apart from its cell's others", "charges": [{"charge": "+2", "start": {"vacant_O_site_in_the_perfect_film,_which_isn't_the_chosen_one": {"its_metals_(and_how_many_O_each_has)": "In at 2.16 Å (5 O), In at 2.22 Å (6 O), In at 2.25 Å (6 O), In at 2.50 Å (6 O)", "Bader_charge_e": -1.3, "electron's_potential_energy_over_the_mean_at_O_eV": 0.32}}, "search": "20 relaxations at neighbouring places, 29 NEBs and 22 saddles", "hops": [{"hop": "the vacancy moves", "saddles_on_the_way": 1, "film's_change": {"furthest_move": "O by 1.85 Å", "move_over_0.5_Å": "2 O and 1 In", "bonds_broken": "2 In–O and 1 Ga–O", "bonds_made": "2 In–O and 2 Ga–O"}, "saddle": {"its_unstable_mode_moves_most": "O", "moving_O's_metals": "In at 2.04 Å (4 O), In at 2.09 Å (5 O), In at 2.51 Å (6 O)", "atoms_within_3.5_Å_of_the_moving_O_xyz": "O 0.00 0.00 0.00; In 0.05 -1.99 0.45; In -1.20 1.69 -0.22; In 2.20 1.10 0.47; O 2.27 0.17 -1.42; O 0.69 2.68 0.53; In 0.71 0.20 -2.77; O -2.96 0.50 -0.31; O -1.63 1.97 1.85; O -1.31 -2.16 1.97; O 1.73 -2.75 -0.44; Ga 0.16 2.30 2.41; In -2.72 -0.57 -1.96", "imaginary_wavenumber_cm⁻¹": 100}, "end": {"metals_about_the_emptied_site": "In4"}, "end_over_the_start_eV": {"r²SCAN": 0.47, "HSE06": 0.57, "DD-PBE0": 0.59, "HISS": 0.76}, "barrier_eV": {"r²SCAN": 0.7, "HSE06": 0.78, "DD-PBE0": 0.78, "HISS": 0.92}, "barrier's_range_across_methods": {"eV": 0.22, "percent_of_their_mean": 27}, "zero-point_change_eV": -0.06, "rates": {"100 °C": {"prefactor_THz": 170.0, "log10_of_the_rate_per_second": {"r²SCAN": 4.8, "HSE06": 3.8, "DD-PBE0": 3.6, "HISS": 1.9}, "range_in_decades": 2.9}, "250 °C": {"prefactor_THz": 140.0, "log10_of_the_rate_per_second": {"r²SCAN": 7.4, "HSE06": 6.7, "DD-PBE0": 6.6, "HISS": 5.3}, "range_in_decades": 2.1}, "400 °C": {"prefactor_THz": 130.0, "log10_of_the_rate_per_second": {"r²SCAN": 8.9, "HSE06": 8.3, "DD-PBE0": 8.3, "HISS": 7.3}, "range_in_decades": 1.6}}}, {"hop": "the vacancy moves", "saddles_on_the_way": 1, "film's_change": {"furthest_move": "O by 1.88 Å", "move_over_0.5_Å": "1 O and 1 Ga", "bonds_broken": "2 Ga–O", "bonds_made": "1 In–O and 2 Ga–O"}, "saddle": {"its_unstable_mode_moves_most": "O", "moving_O's_metals": "In at 1.94 Å (4 O), In at 1.98 Å (5 O)", "atoms_within_3.5_Å_of_the_moving_O_xyz": "O 0.00 0.00 0.00; In 1.28 -0.74 -1.26; In -0.50 0.98 1.65; O 0.71 0.86 -2.56; In -0.04 2.53 -1.49; O -0.09 -0.63 3.00; O -0.39 3.09 0.52; O -2.53 1.21 1.48; O -1.94 1.75 -1.93; O 0.39 -2.49 -2.12; O 1.03 2.18 2.39; O 2.78 -0.31 1.93; Ga -0.42 -2.39 2.42", "imaginary_wavenumber_cm⁻¹": 124}, "end": {"metals_about_the_emptied_site": "In2Ga"}, "end_over_the_start_eV": {"r²SCAN": 0.53, "HSE06": 0.48, "DD-PBE0": 0.46, "HISS": 0.38}, "barrier_eV": {"r²SCAN": 0.84, "HSE06": 0.75, "DD-PBE0": 0.75, "HISS": 0.66}, "barrier's_range_across_methods": {"eV": 0.18, "percent_of_their_mean": 24}, "zero-point_change_eV": 0.03, "rates": {"100 °C": {"prefactor_THz": 0.66, "log10_of_the_rate_per_second": {"r²SCAN": 0.5, "HSE06": 1.6, "DD-PBE0": 1.8, "HISS": 2.9}, "range_in_decades": 2.4}, "250 °C": {"prefactor_THz": 0.79, "log10_of_the_rate_per_second": {"r²SCAN": 3.8, "HSE06": 4.6, "DD-PBE0": 4.7, "HISS": 5.6}, "range_in_decades": 1.7}, "400 °C": {"prefactor_THz": 0.85, "log10_of_the_rate_per_second": {"r²SCAN": 5.7, "HSE06": 6.3, "DD-PBE0": 6.4, "HISS": 7.0}, "range_in_decades": 1.4}}}, {"hop": "the vacancy moves", "saddles_on_the_way": 1, "film's_change": {"furthest_move": "O by 3.41 Å", "move_over_0.5_Å": "3 O", "bonds_broken": "4 In–O and 2 Ga–O", "bonds_made": "4 In–O and 1 Ga–O"}, "saddle": {"its_unstable_mode_moves_most": "O", "moving_O's_metals": "In at 2.02 Å (5 O), In at 2.21 Å (6 O), In at 2.45 Å (6 O)", "atoms_within_3.5_Å_of_the_moving_O_xyz": "O 0.00 0.00 0.00; In 0.98 -0.39 1.72; In -0.84 -0.95 -1.80; In -2.26 -0.03 0.94; O -1.12 1.27 -2.03; In 2.26 -0.10 -1.43; O -1.99 -1.87 -0.18; O 2.76 0.52 0.83; O -1.24 -1.23 2.38; O 0.86 -0.61 -2.97; In -1.30 2.92 -0.81; O -2.84 1.80 0.16", "imaginary_wavenumber_cm⁻¹": 107}, "end": {"metals_about_the_emptied_site": "In4"}, "end_over_the_start_eV": {"r²SCAN": 0.26, "HSE06": 0.32, "DD-PBE0": 0.32, "HISS": 0.34}, "barrier_eV": {"r²SCAN": 1.11, "HSE06": 1.14, "DD-PBE0": 1.15, "HISS": 1.19}, "barrier's_range_across_methods": {"eV": 0.08, "percent_of_their_mean": 7}, "zero-point_change_eV": -0.02, "rates": {"100 °C": {"prefactor_THz": 7.4, "log10_of_the_rate_per_second": {"r²SCAN": -2.1, "HSE06": -2.6, "DD-PBE0": -2.6, "HISS": -3.2}, "range_in_decades": 1.1}, "250 °C": {"prefactor_THz": 7.0, "log10_of_the_rate_per_second": {"r²SCAN": 2.2, "HSE06": 1.8, "DD-PBE0": 1.8, "HISS": 1.4}, "range_in_decades": 0.8}, "400 °C": {"prefactor_THz": 6.8, "log10_of_the_rate_per_second": {"r²SCAN": 4.5, "HSE06": 4.3, "DD-PBE0": 4.2, "HISS": 3.9}, "range_in_decades": 0.6}}}], "notes": ["At the start, relaxing in HSE06 led to another structure, with a move of 0.5 Å, so that has no value."]}, {"charge": "0", "start": {"vacant_O_site_in_the_perfect_film": {"its_metals_(and_how_many_O_each_has)": "Ga at 2.00 Å (5 O), In at 2.19 Å (6 O), In at 2.32 Å (6 O), In at 2.34 Å (6 O)", "Bader_charge_e": -1.32, "electron's_potential_energy_over_the_mean_at_O_eV": 0.06}, "trapped_electrons": {"of_the_highest_filled_level": "In with 5 O has 15% (and gains 0.50 e), In with 5 O has 11% (and gains 0.37 e)", "closest_of_those_metals": "In–In at 3.45 Å, against 4.41 in the perfect film"}}, "search": "14 relaxations at neighbouring places, 13 NEBs and 10 saddles", "ionising": "It can give electrons to the conduction band. In r²SCAN the lowest such way found has its top 0.00 eV over the start. That is only an upper bound, and has no rate, since the band lies well over its true edge at this k-point.", "hops": "None with a converged saddle and its electrons trapped all the way was found within about 3.5 eV, which doesn't show that there is none."}], "note_on_the_runs": "A run of rough relaxations has up to four, with the time of all and the steps of the longest.", "run_times": ["rough r²SCAN relaxations of a search, in our DFT code, 7 runs (167 atoms): 157 to 444 s each on 8 vCPUs (AMD EPYC).", "rough r²SCAN bands, with their saddles and descents, in our DFT code, 42 runs (167 atoms): 100 to 3,353 s each on 8 vCPUs (AMD EPYC, AMD EPYC 9755, Intel Xeon).", "r²SCAN saddle search and single point, in our DFT code, 3 runs (167 atoms): 183 to 226 s each on 8 vCPUs (AMD EPYC).", "single points in HSE06, DD-PBE0, HISS, with the search for lower states, in our DFT code, 6 runs (167 atoms): 36 to 54 s each on one H200.", "HSE06 saddle search and single point, in our DFT code, 3 runs (167 atoms): 27 to 28 s each on one H200.", "r²SCAN relaxation and single point, in our DFT code, 4 runs (167 atoms): 157 to 328 s each on 8 vCPUs (AMD EPYC, AMD EPYC 9755).", "HSE06 relaxation and single point, in our DFT code, 3 runs (167 atoms): 20 to 29 s each on one H200.", "the whole cell's rough r²SCAN force constants, by finite differences, in our DFT code, 4 runs (167 atoms): 145 to 158 s each on one H200.", "rough r²SCAN relaxations of a search, in our DFT code, 4 runs (167 atoms): 223 to 560 s each on 4 vCPUs (AMD EPYC)."]}